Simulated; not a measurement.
{"material": "F-43m ZnS(110) on C2/c Bi₂Se₃O₁₀(100)", "family": "junctions of semiconductors and insulators", "design": {"substrate": "Bi2Se3O10", "film": "ZnS", "fit": 1}, "method": "One abrupt interface between two stoichiometric slabs in vacuum, at 0 K, with the film strained to the substrate. Indices are on the axes of each space group's standard setting. Each crystal was relaxed beforehand in r²SCAN+rVV10 in VASP. The learned potential PET-MAD ranked its faces and endings, and with D3 chose the arrangement, and but for magnetic metals and some other magnets set the film's thinning and inner displacements and each slab's far face, which DFT holds as they are. r²SCAN+rVV10 in our DFT code (PAW, 480 eV, dipole correction) relaxed up to 6 Å on each side of the interface, and the same atoms of each slab alone, for up to three pairs of endings. The values are those of the pair with the highest work of separation less the cost of its two cuts, which is the potential's less what the bare slabs gain in DFT. Band edges are those of the unstrained bulk crystals in HSE06, plus any spin–orbit shift, lined up by the atoms' potentials in each slab's middle, and followed to the interface along any field there. The spin–orbit shifts of Bi₂Se₃O₁₀ are HSE06's own, on that build. They're how far the whole zone's edges move, against the mean potential, when the coupling is turned on. The spin–orbit shifts of ZnS are from r²SCAN in VASP.", "check_against_measurements": {"summary": "The valence offsets were compared with published measurements on 103 pairs, whatever face was measured, and the conduction offsets on 40, many of them derived from measured gaps. They were 0.91 and 0.93 eV off (root mean square). Half of the valence offsets were within 0.38 eV, but 19 missed by over 1 eV, and the worst by 3.9 eV. Sorted afterwards, those with a face that is said to be made neutral by a partly filled plane, or with a warning of a field, did no better than predicting no change, and those with a gap of over 6 eV were about 1.2 eV off. The work and the dipole are unchecked. About a fifth of the library was added after this comparison: most of its magnets, ordered alloys and semimetals, every crystal of over 24 atoms, and those with Pr, Nd or a noble gas.", "properties": {"valence offset": {"bar": "missed, with a mean error in a change of 0.92 eV, against a bar of 0.35 and 1.76 for predicting no change", "least_change_taken_as_resolved": "0.95 eV"}, "conduction offset": {"bar": "missed, with a mean error in a change of 0.70 eV, against a bar of 0.35 and 1.42 for predicting no change", "least_change_taken_as_resolved": "0.95 eV"}}}, "known_limit": "Our DFT code often warns that a k-mesh, which is shifted off Γ, lacks the crystal's symmetry. For 107 bulk crystals with that warning, the HSE06 gaps were within 0.1 eV of VASP's. Its effect on the slabs is untested.", "warnings": ["Only those faces of Bi₂Se₃O₁₀ that have small cells were tried, so it may have one of lower energy.", "Nothing tests how far the two crystals would react in time, or whether this interface could be grown. Other faces, endings or oxygen contents can give very different values."], "caution": "Some of these results are doubtful; see the notes after them.", "substrate": {"formula": "Bi2Se3O10", "space_group": "C2/c", "lattice_lengths_A": [15.754, 7.417, 8.029], "face": "(100)", "cells_in_the_ending": 1, "outer_planes_before_relaxing": "O, SeO at 1.2 Å, O at 1.6 Å, O at 2.7 Å (the cut goes through a plane of Se₂O₄, and leaves it partly filled, with SeO₂)", "on_the_relaxed_bare_face": "each element's outermost atom lies at a depth of 0.0 Å for O, 0.7 Å for Se and 3.1 Å for Bi", "hse06_gap_eV": 4.45, "r2scan_rvv10_gap_without_spin_orbit_coupling_eV": 3.95, "spin_orbit_coupling_included": true, "bare_ionisation_energy_eV": 9.11, "bare_electron_affinity_eV": 4.66}, "film": {"formula": "ZnS", "space_group": "F-43m", "lattice_lengths_A": [5.37, 5.37, 5.37], "face": "(110)", "cells_in_the_ending": 1, "outer_planes_before_relaxing": "ZnS, ZnS at 1.9 Å", "on_the_relaxed_bare_face": "each element's outermost atom lies at a depth of 0.0 Å for S and 0.6 Å for Zn", "note": "The lattice lengths are the unstrained crystal's, and the bare levels the strained film's.", "hse06_gap_eV": 3.4, "r2scan_rvv10_gap_without_spin_orbit_coupling_eV": 2.7, "spin_orbit_coupling_included": true, "bare_ionisation_energy_eV": 6.79, "bare_electron_affinity_eV": 3.38}, "fit": "6 cells of ZnS(110) on 2 of Bi₂Se₃O₁₀(100), with [1-10] along [010], in 119.1 Å² and 300 atoms; the film is strained by −0.3% and −2.4% in the plane and +0.9% along its normal", "values": {"valence_offset_eV": 1.99, "conduction_offset_eV": 0.95, "work_of_separation_J_per_m2": 0.35, "shortest_distance_across_A": 2.09, "interface_dipole_eV": -0.33, "alignment": "staggered (type II), with the lower conduction edge in Bi₂Se₃O₁₀ and the higher valence edge in ZnS"}, "standard_errors": {}, "definitions": {"valence_offset_eV": "The film's valence edge less the substrate's.", "conduction_offset_eV": "The film's conduction edge less the substrate's.", "work_of_separation_J_per_m2": "The energy to part the interface into two relaxed slabs, with the film still strained.", "shortest_distance_across_A": "The shortest distance between an atom of the substrate and one of the film.", "interface_dipole_eV": "How far joining raises the film's levels against the substrate's, from where a common vacuum level puts them."}, "search": ["the learned potential PET-MAD, with D3's dispersion, relaxed 32 placings, and has a work of separation of 0.35 J/m² for this one", "Bi₂Se₃O₁₀ ends, before relaxing and in one cell of its face, in O, SeO at 1.2 Å, O at 1.6 Å, O at 2.7 Å (the cut goes through a plane of Se₂O₄, and leaves it partly filled, with SeO₂)", "ZnS ends, before relaxing and in one cell of its face, in ZnS, ZnS at 1.9 Å"], "other_endings": [], "bonding": "shortest distance across 2.09 Å (Zn–O, the film's atom first); contacts within 1.17 times their covalent radii and 0.7 Å of both atoms' shortest: Zn–O 3.4 per nm² at 2.09–2.20 Å, S–Se 0.8 per nm² at 2.35 Å", "structure": {"cell_A": [[7.417, 0.0, 0.0], [0.0, 16.057, 0.0], [0.0, 0.0, 56.0]], "symbols": "O O Se O O Se Se O O Bi Bi O O O O O O O O Bi Bi O O Se Se O O O O Se Se O O O O Se Se O O Bi Bi O O O O O O O O Bi Bi O O Se Se O O O O Se Se O O O O Se Se O O Bi Bi O O O O O O O O Bi Bi O O Se Se O O Se O O O O Se O O Se Se O O Bi Bi O O O O O O O O Bi Bi O O Se Se O O O O Se Se O O O O Se Se O O Bi Bi O O O O O O O O Bi Bi O O Se Se O O O O Se Se O O O O Se Se O O Bi Bi O O O O O O O O Bi Bi O O Se Se O O Se O O Zn S Zn S Zn S Zn S Zn S Zn S Zn S Zn S Zn S Zn S Zn S Zn S Zn S Zn S Zn S Zn S Zn S Zn S Zn S Zn S Zn S Zn S Zn S Zn S Zn S Zn S Zn S Zn S Zn S Zn S Zn S Zn S Zn S Zn S Zn S Zn S Zn S Zn S Zn S Zn S Zn S Zn S Zn S Zn S Zn S Zn S Zn S Zn S Zn S Zn S Zn S Zn S Zn S Zn S Zn S Zn S Zn S Zn S Zn S Zn S", "substrate_atoms": 180, "positions_from_the_learned_potential_A": [[2.73, 4.58, 7.12], [4.83, 6.29, 7.64], [4.05, 4.92, 7.98], [5.05, 3.59, 8.19], [3.58, 4.99, 9.66], [0.42, 3.93, 9.53], [6.62, 7.86, 9.57], [0.79, 5.57, 9.79], [6.05, 1.4, 9.41], [2.53, 6.81, 10.47], [4.64, 2.9, 10.37], [1.56, 3.02, 10.41], [5.45, 7.11, 10.58], [0.48, 8.06, 10.78], [6.56, 3.88, 10.75], [2.88, 0.78, 12.04], [4.52, 4.75, 12.22], [2.05, 5.74, 12.26], [5.4, 1.63, 12.29], [0.95, 1.98, 12.36], [6.29, 6.1, 12.43], [2.7, 3.25, 13.04], [4.59, 7.27, 13.23], [3.15, 4.85, 13.28], [4.2, 0.91, 13.23], [0.09, 3.87, 13.7], [7.33, 7.89, 13.7], [1.73, 1.31, 14.81], [5.69, 5.33, 14.81], [0.84, 7.97, 15.07], [6.58, 3.96, 15.07], [5.69, 2.59, 15.33], [1.73, 6.6, 15.33], [7.33, 0.03, 16.44], [0.09, 4.04, 16.44], [4.26, 6.97, 16.86], [3.15, 2.96, 16.86], [4.65, 0.6, 16.91], [2.77, 4.62, 16.91], [6.34, 1.84, 17.72], [1.08, 5.86, 17.72], [5.46, 6.21, 17.82], [1.96, 2.2, 17.82], [4.43, 3.03, 18.07], [2.98, 7.05, 18.07], [6.69, 3.91, 19.33], [0.73, 7.92, 19.33], [5.66, 0.73, 19.59], [1.75, 4.74, 19.59], [4.79, 5.1, 19.68], [2.63, 1.08, 19.68], [6.48, 6.34, 20.49], [0.94, 2.32, 20.49], [6.86, 8.0, 20.55], [0.55, 3.98, 20.55], [3.8, 6.91, 20.96], [3.62, 2.9, 20.96], [5.43, 4.35, 22.08], [1.98, 0.34, 22.08], [4.54, 2.98, 22.34], [2.87, 7.0, 22.34], [1.98, 5.63, 22.6], [5.43, 1.61, 22.6], [3.62, 3.07, 23.71], [3.8, 7.08, 23.71], [0.62, 2.02, 24.11], [6.92, 6.1, 24.09], [0.99, 3.64, 24.36], [6.55, 7.75, 24.22], [2.72, 4.98, 24.99], [4.86, 0.81, 24.95], [1.69, 1.16, 25.17], [5.68, 5.33, 24.97], [0.76, 6.08, 25.35], [6.65, 2.11, 25.15], [3.19, 6.91, 26.66], [4.65, 2.93, 26.63], [2.2, 3.85, 26.94], [5.63, 7.89, 26.88], [1.23, 0.07, 26.96], [6.56, 4.08, 26.69], [2.92, 1.35, 27.67], [5.08, 5.43, 27.79], [3.37, 2.98, 27.83], [4.48, 7.0, 27.81], [7.31, 1.76, 27.81], [7.03, 3.97, 28.99], [7.23, 2.38, 29.37], [5.85, 1.82, 30.05], [1.22, 2.02, 30.13], [2.73, 12.61, 7.12], [4.83, 14.32, 7.64], [4.05, 12.95, 7.98], [5.05, 11.62, 8.19], [3.58, 13.02, 9.66], [0.42, 11.96, 9.53], [6.62, 15.88, 9.57], [0.79, 13.6, 9.79], [6.05, 9.43, 9.41], [2.53, 14.84, 10.47], [4.64, 10.93, 10.37], [1.56, 11.05, 10.41], [5.45, 15.14, 10.58], [0.48, 0.03, 10.78], [6.56, 11.91, 10.75], [2.88, 8.81, 12.04], [4.52, 12.78, 12.22], [2.05, 13.76, 12.26], [5.4, 9.66, 12.29], [0.95, 10.01, 12.36], [6.29, 14.13, 12.43], [2.7, 11.28, 13.04], [4.59, 15.3, 13.23], [3.15, 12.88, 13.28], [4.2, 8.94, 13.23], [0.09, 11.9, 13.7], [7.33, 15.91, 13.7], [1.73, 9.34, 14.81], [5.69, 13.36, 14.81], [0.84, 16.0, 15.07], [6.58, 11.99, 15.07], [5.69, 10.62, 15.33], [1.73, 14.63, 15.33], [7.33, 8.06, 16.44], [0.09, 12.07, 16.44], [4.26, 15.0, 16.86], [3.15, 10.99, 16.86], [4.65, 8.63, 16.91], [2.77, 12.65, 16.91], [6.34, 9.87, 17.72], [1.08, 13.89, 17.72], [5.46, 14.24, 17.82], [1.96, 10.23, 17.82], [4.43, 11.06, 18.07], [2.98, 15.08, 18.07], [6.69, 11.94, 19.33], [0.73, 15.95, 19.33], [5.66, 8.76, 19.59], [1.75, 12.77, 19.59], [4.79, 13.13, 19.68], [2.63, 9.11, 19.68], [6.48, 14.37, 20.49], [0.94, 10.35, 20.49], [6.86, 16.02, 20.55], [0.55, 12.01, 20.55], [3.8, 14.94, 20.96], [3.62, 10.93, 20.96], [5.43, 12.38, 22.08], [1.98, 8.37, 22.08], [4.54, 11.01, 22.34], [2.87, 15.03, 22.34], [1.98, 13.66, 22.6], [5.43, 9.64, 22.6], [3.62, 11.1, 23.71], [3.8, 15.11, 23.71], [0.59, 10.13, 24.14], [6.96, 14.05, 24.12], [0.98, 11.77, 24.4], [6.54, 15.69, 24.1], [2.76, 12.97, 25.0], [4.81, 8.91, 24.99], [1.66, 9.31, 25.17], [5.75, 13.28, 25.04], [0.82, 14.2, 25.37], [6.6, 10.26, 25.18], [3.2, 14.89, 26.7], [4.61, 11.02, 26.64], [2.21, 11.95, 26.95], [5.69, 15.72, 26.77], [1.08, 8.29, 27.09], [6.5, 12.08, 26.85], [2.89, 9.43, 27.7], [5.03, 13.46, 28.01], [3.32, 11.07, 27.88], [4.53, 15.06, 27.85], [0.09, 10.16, 27.73], [6.07, 11.01, 29.54], [0.11, 10.12, 29.5], [0.46, 8.47, 29.44], [1.39, 11.21, 29.69], [3.67, 8.3, 48.29], [5.52, 7.21, 48.88], [1.82, 11.36, 46.91], [3.67, 9.99, 46.8], [3.67, 8.67, 44.88], [1.82, 7.29, 44.93], [5.53, 6.0, 43.0], [3.67, 9.98, 43.0], [3.67, 8.68, 41.08], [5.53, 7.31, 41.08], [1.82, 11.35, 39.16], [3.67, 9.98, 39.16], [3.67, 8.68, 37.25], [1.82, 7.31, 37.25], [1.82, 11.41, 35.28], [3.68, 10.04, 35.36], [3.69, 8.8, 33.41], [1.9, 7.33, 33.56], [1.97, 11.21, 31.68], [3.68, 9.77, 31.37], [3.67, 2.95, 48.29], [5.52, 1.86, 48.88], [1.82, 6.01, 46.91], [3.67, 4.64, 46.8], [3.67, 3.31, 44.88], [1.82, 1.94, 44.93], [5.53, 0.65, 43.0], [3.67, 4.63, 43.0], [3.67, 3.33, 41.08], [5.53, 1.96, 41.08], [1.82, 6.0, 39.16], [3.67, 4.63, 39.16], [3.67, 3.33, 37.25], [1.82, 1.96, 37.25], [1.85, 5.93, 35.4], [3.67, 4.54, 35.29], [3.68, 3.24, 33.27], [1.81, 1.9, 33.42], [1.88, 5.68, 32.05], [3.67, 4.58, 31.37], [3.67, 13.65, 48.29], [5.52, 12.56, 48.88], [1.82, 0.66, 46.91], [3.67, 15.34, 46.8], [3.67, 14.02, 44.88], [1.82, 12.64, 44.93], [5.53, 11.35, 43.0], [3.67, 15.34, 43.0], [3.67, 14.03, 41.08], [5.53, 12.66, 41.08], [1.82, 0.65, 39.16], [3.67, 15.34, 39.16], [3.67, 14.03, 37.25], [1.82, 12.66, 37.25], [1.82, 0.62, 35.33], [3.68, 15.32, 35.32], [3.66, 14.2, 33.24], [1.86, 12.73, 33.38], [1.7, 0.5, 31.54], [3.63, 15.37, 31.29], [7.38, 8.3, 48.29], [1.81, 7.21, 48.88], [5.53, 11.36, 46.91], [7.38, 9.99, 46.8], [7.38, 8.67, 44.88], [5.53, 7.29, 44.93], [1.82, 6.0, 43.0], [7.38, 9.98, 43.0], [7.38, 8.68, 41.08], [1.82, 7.31, 41.08], [5.53, 11.35, 39.16], [7.38, 9.98, 39.16], [7.38, 8.68, 37.25], [5.53, 7.31, 37.25], [5.52, 11.43, 35.25], [7.37, 10.03, 35.36], [7.39, 8.5, 33.59], [5.46, 7.32, 33.56], [5.42, 11.16, 31.61], [7.4, 10.05, 31.91], [7.38, 2.95, 48.29], [1.81, 1.86, 48.88], [5.53, 6.01, 46.91], [7.38, 4.64, 46.8], [7.38, 3.31, 44.88], [5.53, 1.94, 44.93], [1.82, 0.65, 43.0], [7.38, 4.63, 43.0], [7.38, 3.33, 41.08], [1.82, 1.96, 41.08], [5.53, 6.0, 39.16], [7.38, 4.63, 39.16], [7.38, 3.33, 37.25], [5.53, 1.96, 37.25], [5.5, 5.93, 35.4], [7.38, 4.63, 35.38], [7.38, 3.26, 33.48], [5.54, 1.89, 33.41], [5.48, 5.66, 32.04], [7.39, 4.64, 31.68], [7.38, 13.65, 48.29], [1.81, 12.56, 48.88], [5.53, 0.66, 46.91], [7.38, 15.34, 46.8], [7.38, 14.02, 44.88], [5.53, 12.64, 44.93], [1.82, 11.35, 43.0], [7.38, 15.34, 43.0], [7.38, 14.03, 41.08], [1.82, 12.66, 41.08], [5.53, 0.65, 39.16], [7.38, 15.34, 39.16], [7.38, 14.03, 37.25], [5.53, 12.66, 37.25], [5.53, 0.62, 35.33], [7.38, 15.29, 35.29], [7.37, 14.06, 33.23], [5.47, 12.72, 33.32], [5.58, 0.44, 31.56], [7.37, 15.14, 31.24]], "relaxed_positions_A": [[2.73, 4.58, 7.12], [4.83, 6.29, 7.64], [4.05, 4.92, 7.98], [5.05, 3.59, 8.19], [3.58, 4.99, 9.66], [0.42, 3.93, 9.53], [6.62, 7.86, 9.57], [0.79, 5.57, 9.79], [6.05, 1.4, 9.41], [2.53, 6.81, 10.47], [4.64, 2.9, 10.37], [1.56, 3.02, 10.41], [5.45, 7.11, 10.58], [0.48, 8.06, 10.78], [6.56, 3.88, 10.75], [2.88, 0.78, 12.04], [4.52, 4.75, 12.22], [2.05, 5.74, 12.26], [5.4, 1.63, 12.29], [0.95, 1.98, 12.36], [6.29, 6.1, 12.43], [2.7, 3.25, 13.04], [4.59, 7.27, 13.23], [3.15, 4.85, 13.28], [4.2, 0.91, 13.23], [0.09, 3.87, 13.7], [7.33, 7.89, 13.7], [1.73, 1.31, 14.81], [5.69, 5.33, 14.81], [0.84, 7.97, 15.07], [6.58, 3.96, 15.07], [5.69, 2.59, 15.33], [1.73, 6.6, 15.33], [7.33, 0.03, 16.44], [0.09, 4.04, 16.44], [4.26, 6.97, 16.86], [3.15, 2.96, 16.86], [4.65, 0.6, 16.91], [2.77, 4.62, 16.91], [6.34, 1.84, 17.72], [1.08, 5.86, 17.72], [5.46, 6.21, 17.82], [1.96, 2.2, 17.82], [4.43, 3.03, 18.07], [2.98, 7.05, 18.07], [6.69, 3.91, 19.33], [0.73, 7.92, 19.33], [5.66, 0.73, 19.59], [1.75, 4.74, 19.59], [4.79, 5.1, 19.68], [2.63, 1.08, 19.68], [6.48, 6.34, 20.49], [0.94, 2.32, 20.49], [6.86, 8.0, 20.55], [0.55, 3.98, 20.55], [3.8, 6.91, 20.96], [3.62, 2.9, 20.96], [5.43, 4.35, 22.08], [1.98, 0.34, 22.08], [4.54, 2.98, 22.34], [2.87, 7.0, 22.34], [1.98, 5.63, 22.6], [5.43, 1.61, 22.6], [3.62, 3.07, 23.71], [3.8, 7.08, 23.71], [0.61, 2.01, 24.09], [6.91, 6.1, 24.09], [0.99, 3.63, 24.33], [6.54, 7.76, 24.19], [2.72, 4.99, 25.01], [4.86, 0.78, 24.99], [1.71, 1.15, 25.12], [5.67, 5.35, 24.96], [0.75, 6.08, 25.35], [6.67, 2.07, 25.16], [3.23, 6.89, 26.63], [4.68, 2.92, 26.64], [2.24, 3.83, 26.95], [5.66, 7.88, 26.89], [1.24, 0.11, 26.95], [6.6, 4.06, 26.69], [2.95, 1.34, 27.65], [5.12, 5.42, 27.78], [3.41, 2.98, 27.84], [4.5, 6.98, 27.8], [7.34, 1.81, 27.8], [7.09, 4.02, 28.95], [7.27, 2.43, 29.38], [5.88, 1.88, 30.04], [1.26, 2.04, 30.1], [2.73, 12.61, 7.12], [4.83, 14.32, 7.64], [4.05, 12.95, 7.98], [5.05, 11.62, 8.19], [3.58, 13.02, 9.66], [0.42, 11.96, 9.53], [6.62, 15.88, 9.57], [0.79, 13.6, 9.79], [6.05, 9.43, 9.41], [2.53, 14.84, 10.47], [4.64, 10.93, 10.37], [1.56, 11.05, 10.41], [5.45, 15.14, 10.58], [0.48, 0.03, 10.78], [6.56, 11.91, 10.75], [2.88, 8.81, 12.04], [4.52, 12.78, 12.22], [2.05, 13.76, 12.26], [5.4, 9.66, 12.29], [0.95, 10.01, 12.36], [6.29, 14.13, 12.43], [2.7, 11.28, 13.04], [4.59, 15.3, 13.23], [3.15, 12.88, 13.28], [4.2, 8.94, 13.23], [0.09, 11.9, 13.7], [7.33, 15.91, 13.7], [1.73, 9.34, 14.81], [5.69, 13.36, 14.81], [0.84, 16.0, 15.07], [6.58, 11.99, 15.07], [5.69, 10.62, 15.33], [1.73, 14.63, 15.33], [7.33, 8.06, 16.44], [0.09, 12.07, 16.44], [4.26, 15.0, 16.86], [3.15, 10.99, 16.86], [4.65, 8.63, 16.91], [2.77, 12.65, 16.91], [6.34, 9.87, 17.72], [1.08, 13.89, 17.72], [5.46, 14.24, 17.82], [1.96, 10.23, 17.82], [4.43, 11.06, 18.07], [2.98, 15.08, 18.07], [6.69, 11.94, 19.33], [0.73, 15.95, 19.33], [5.66, 8.76, 19.59], [1.75, 12.77, 19.59], [4.79, 13.13, 19.68], [2.63, 9.11, 19.68], [6.48, 14.37, 20.49], [0.94, 10.35, 20.49], [6.86, 16.02, 20.55], [0.55, 12.01, 20.55], [3.8, 14.94, 20.96], [3.62, 10.93, 20.96], [5.43, 12.38, 22.08], [1.98, 8.37, 22.08], [4.54, 11.01, 22.34], [2.87, 15.03, 22.34], [1.98, 13.66, 22.6], [5.43, 9.64, 22.6], [3.62, 11.1, 23.71], [3.8, 15.11, 23.71], [0.58, 10.14, 24.16], [6.96, 14.03, 24.15], [0.98, 11.77, 24.41], [6.52, 15.67, 24.1], [2.76, 12.97, 25.05], [4.82, 8.9, 25.04], [1.64, 9.3, 25.17], [5.75, 13.29, 25.08], [0.83, 14.2, 25.38], [6.59, 10.27, 25.21], [3.21, 14.91, 26.68], [4.6, 11.01, 26.67], [2.22, 11.95, 26.98], [5.7, 15.72, 26.8], [1.07, 8.3, 27.14], [6.49, 12.06, 26.93], [2.91, 9.42, 27.69], [5.0, 13.46, 28.02], [3.32, 11.06, 27.91], [4.52, 15.06, 27.86], [0.09, 10.16, 27.73], [6.08, 11.07, 29.5], [0.11, 10.16, 29.54], [0.47, 8.5, 29.44], [1.4, 11.24, 29.67], [3.66, 8.31, 48.29], [5.52, 7.22, 48.87], [1.81, 11.38, 46.91], [3.67, 10.0, 46.79], [3.67, 8.68, 44.87], [1.81, 7.3, 44.93], [5.52, 6.01, 42.99], [3.67, 10.0, 42.99], [3.67, 8.69, 41.07], [5.52, 7.32, 41.07], [1.81, 11.37, 39.16], [3.67, 10.0, 39.16], [3.67, 8.69, 37.24], [1.81, 7.32, 37.24], [1.82, 11.43, 35.28], [3.67, 10.05, 35.34], [3.69, 8.81, 33.4], [1.9, 7.33, 33.53], [1.99, 11.22, 31.68], [3.69, 9.79, 31.35], [3.66, 2.96, 48.29], [5.52, 1.87, 48.87], [1.81, 6.02, 46.91], [3.67, 4.65, 46.79], [3.67, 3.33, 44.87], [1.81, 1.95, 44.93], [5.52, 0.66, 42.99], [3.67, 4.64, 42.99], [3.67, 3.34, 41.07], [5.52, 1.97, 41.07], [1.81, 6.01, 39.16], [3.67, 4.64, 39.16], [3.67, 3.34, 37.24], [1.81, 1.97, 37.24], [1.85, 5.95, 35.4], [3.67, 4.56, 35.28], [3.67, 3.26, 33.28], [1.81, 1.92, 33.43], [1.88, 5.66, 32.03], [3.67, 4.55, 31.32], [3.66, 13.66, 48.29], [5.52, 12.57, 48.87], [1.81, 0.67, 46.91], [3.67, 15.35, 46.79], [3.67, 14.03, 44.87], [1.81, 12.65, 44.93], [5.52, 11.37, 42.99], [3.67, 15.35, 42.99], [3.67, 14.04, 41.07], [5.52, 12.67, 41.07], [1.81, 0.66, 39.16], [3.67, 15.35, 39.16], [3.67, 14.04, 37.24], [1.81, 12.67, 37.24], [1.81, 0.62, 35.34], [3.67, 15.32, 35.3], [3.66, 14.23, 33.22], [1.85, 12.75, 33.36], [1.69, 0.53, 31.58], [3.62, 15.41, 31.25], [7.37, 8.31, 48.29], [1.81, 7.22, 48.87], [5.52, 11.38, 46.91], [7.38, 10.0, 46.79], [7.38, 8.68, 44.87], [5.52, 7.3, 44.93], [1.81, 6.01, 42.99], [7.38, 10.0, 42.99], [7.38, 8.69, 41.07], [1.81, 7.32, 41.07], [5.52, 11.37, 39.16], [7.38, 10.0, 39.16], [7.38, 8.69, 37.24], [5.52, 7.32, 37.24], [5.51, 11.45, 35.26], [7.37, 10.04, 35.33], [7.38, 8.49, 33.61], [5.46, 7.31, 33.52], [5.4, 11.22, 31.59], [7.38, 10.05, 31.88], [7.37, 2.96, 48.29], [1.81, 1.87, 48.87], [5.52, 6.02, 46.91], [7.38, 4.65, 46.79], [7.38, 3.33, 44.87], [5.52, 1.95, 44.93], [1.81, 0.66, 42.99], [7.38, 4.64, 42.99], [7.38, 3.34, 41.07], [1.81, 1.97, 41.07], [5.52, 6.01, 39.16], [7.38, 4.64, 39.16], [7.38, 3.34, 37.24], [5.52, 1.97, 37.24], [5.49, 5.95, 35.4], [7.38, 4.64, 35.37], [7.37, 3.27, 33.5], [5.53, 1.91, 33.41], [5.47, 5.64, 32.01], [7.39, 4.62, 31.66], [7.37, 13.66, 48.29], [1.81, 12.57, 48.87], [5.52, 0.67, 46.91], [7.38, 15.35, 46.79], [7.38, 14.03, 44.87], [5.52, 12.65, 44.93], [1.81, 11.37, 42.99], [7.38, 15.35, 42.99], [7.38, 14.04, 41.07], [1.81, 12.67, 41.07], [5.52, 0.66, 39.16], [7.38, 15.35, 39.16], [7.38, 14.04, 37.24], [5.52, 12.67, 37.24], [5.52, 0.63, 35.34], [7.37, 15.3, 35.27], [7.37, 14.09, 33.23], [5.47, 12.74, 33.3], [5.57, 0.49, 31.57], [7.36, 15.19, 31.23]], "largest_force_eV_per_A": 0.042}, "notes_on_the_results": {"warnings": ["Bi₂Se₃O₁₀'s bare levels, and so the dipole, are those of its partly filled plane, and may be far from a real surface's. So may the line-up, where the crystals hardly bond.", "The joined cell has rearranged, moving an atom of O in Bi₂Se₃O₁₀ by 2.2 Å, and another search could end elsewhere.", "Alone, the slab of Bi₂Se₃O₁₀ has rearranged, moving an atom of O by 1.4 Å. Its bare levels are that slab's, and the work is measured against it.", "The comparison with measurements had no search of the whole zone, and took every spin–orbit shift from r²SCAN, so it doesn't test how the edges of Bi₂Se₃O₁₀ are found here."]}, "run_times": ["structure search with the learned potential PET-MAD and D3 (300 atoms): 1,045 s on 16 vCPUs (Intel Xeon).", "r²SCAN+rVV10 potentials and edges of a bulk crystal in our DFT code, 2 runs (2 to 30 atoms): 4 to 12 s each on 16 vCPUs (AMD EPYC).", "HSE06 band edges of a bulk crystal in our DFT code (30 atoms): 10 s on 60 vCPUs (AMD EPYC).", "HSE06 band edges of a bulk crystal in our DFT code (2 atoms): 9 s on 16 vCPUs (Intel Xeon).", "r²SCAN+rVV10 relaxation of a slab in our DFT code, 3 runs (120 to 300 atoms): 87 to 3,201 s each on 16 vCPUs (AMD EPYC, Intel Xeon).", "r²SCAN+rVV10 single point of a slab in our DFT code (300 atoms): 576 s on 60 vCPUs (Intel Xeon).", "r²SCAN+rVV10 single point of a slab in our DFT code, 2 runs (120 to 180 atoms): 189 to 222 s each on 16 vCPUs (AMD EPYC, Intel Xeon).", "HSE06 band edges of Bi₂Se₃O₁₀, at listed points and over the zone, in our DFT code (30 atoms): 31 s on 16 vCPUs (Intel Xeon).", "HSE06 band edges of Bi₂Se₃O₁₀ over the zone, without and with spin–orbit coupling, each started from r²SCAN, in our DFT code (30 atoms): 659 s on 16 vCPUs (Intel Xeon).", "HSE06 band edges of ZnS, at listed points and over the zone, in our DFT code (2 atoms): 8 s on 16 vCPUs (AMD EPYC)."]}